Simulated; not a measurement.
{"formula": "NiSb2Se4", "space_group": "C2/m", "property": "magnetic ground state among collinear orders", "method": {"name": "r²SCAN+rVV10", "program": "dft", "known_error": "On insulators without a U in our tests, it told rightly whether a magnet has a net moment or is an antiferromagnet in 124 of 135, missed measured ordered moments by 0.4 μB on average, and gave an order to 9 of 22 that really have none. Its competing phases and elements may have used any of our builds. Put on one zero, their energies agreed within 0.13 meV per atom in nine of ten, but about one magnetic run in fifty ended in another state."}, "notes": ["The moments are spins alone, and a site's is that within a sphere whose radius is about 0.4 of its atom's shortest bond.", "A label such as Ni1 counts that element's sites, in the structure's order.", "The values with spin–orbit coupling rest on a further run, with no atom moved and the spins started along c. All the others leave it out.", "Without a U, the gap in r²SCAN+rVV10 of a compound with moments on an open d shell can be several times too narrow."], "caution": "Some of these results are doubtful; see the notes after them.", "values": {"magnetic_order": "antiferromagnetic", "kind_of_order_is_decided_in_this_method": true, "net_moment_μB_per_formula_unit": 0.0, "site_moments_μB": {"Ni1": [1.29, -1.29], "Ni2": [1.33, -1.33], "Se1": [0.08, -0.08], "Se3": [0.07, -0.07]}, "with_spin_orbit": {"sizes_of_spin_moments_μB": {"Ni": 1.3}}, "without_it_on_the_same_k_points": {"sizes_of_spin_moments_μB": {"Ni": 1.31}}, "list_of_orders": [{"order": "the ground state's order (spins opposed in none of the Ni1–Ni1 pairs at 3.90 Å, none of the Ni2–Ni2 pairs at 3.90 Å, all of the Ni1–Ni1 pairs at 6.60 Å and all of the Ni1–Ni2 pairs at 7.77 Å)", "energy_meV_per_magnetic_atom": -40}, {"order": "spins opposed in none of the Ni1–Ni1 pairs at 3.90 Å, none of the Ni2–Ni2 pairs at 3.90 Å, all of the Ni1–Ni1 pairs at 6.60 Å and half of the Ni1–Ni2 pairs at 7.77 Å", "energy_meV_per_magnetic_atom": -37}, {"order": "spins opposed in none of the Ni1–Ni1 pairs at 3.90 Å, none of the Ni2–Ni2 pairs at 3.90 Å, all of the Ni1–Ni1 pairs at 6.60 Å and none of the Ni1–Ni2 pairs at 7.77 Å", "energy_meV_per_magnetic_atom": -37}, {"order": "spins opposed in all of the Ni1–Ni1 pairs at 3.90 Å, none of the Ni2–Ni2 pairs at 3.90 Å, half of the Ni1–Ni1 pairs at 6.60 Å and half of the Ni1–Ni2 pairs at 7.77 Å", "energy_meV_per_magnetic_atom": -23}, {"order": "parallel spins", "energy_meV_per_magnetic_atom": 0}]}, "structure": {"cell": {"a": 12.533, "b": 3.896, "c": 15.464, "beta": 113.26}, "sites": [["Ni", "2a", 0, 0, 0], ["Ni", "2d", 0, 0.5, 0.5], ["Sb", "4i", 0.1486, 0, 0.3737], ["Sb", "4i", 0.2229, 0, 0.8664], ["Se", "4i", 0.1456, 0, 0.5433], ["Se", "4i", 0.1447, 0, 0.1638], ["Se", "4i", 0.3869, 0, 0.0368], ["Se", "4i", 0.486, 0, 0.3302]], "relaxed_in": "r²SCAN+rVV10", "starting_structure": "a guess, made by putting other elements into another crystal's structure, and relaxing or resizing it with learned potentials"}, "ground_state": {"method": "r²SCAN+rVV10", "program": "dft", "energy_above_hull_meV_per_atom": 18}, "notes_on_the_results": {"notes": ["By their coarse meshes of k-points, the list's energies can be several meV off.", "Spins are parallel out to 3.90 Å, and opposed in all of the Ni1–Ni1 pairs at 6.56 Å and in all of the Ni2–Ni2 pairs at 6.56 Å. The spins form alternating (100) layers, 5.8 Å apart.", "This is the lowest state found from 12 collinear starts. The list's distances and energies, per Ni, are from rougher runs with fewer k-points, on the structure relaxed from parallel spins. With the two compared states relaxed and with the full k-points, this state lies 40 meV per Ni below parallel spins. The list leaves out further states, from −31 up."]}}